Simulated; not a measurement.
{"formula": "Sc2MgZn3", "space_group": "P-3m1", "property": "Bader charges", "method": {"name": "r²SCAN, with Bader's analysis of the density", "program": "our DFT code", "known_error": "In our tests on over 100 crystals, our DFT code's and VASP's mean charges of an element differed by 0.01 e in the median, and by about 0.3 e at most, in perchlorates, where our DFT code's match a calculation with all the electrons."}, "notes": ["Sites are numbered by element in the order of the structure's list, and are given only where an element's atoms differ by 0.05 e or more.", "A Bader charge is not an oxidation state: in a salt it's usually smaller, and in an alloy it also counts how the atoms share the space.", "Our own script averages the atoms' charges, and gives any maximum of the density on a bond between two like atoms of a non-metal or metalloid to those atoms.", "Electrons between the atoms, as in an electride, count as an atom's unless the density has a maximum there."], "structure": {"cell": {"a": 4.649, "c": 5.731}, "sites": [["Sc", "2d", "1/3", "2/3", 0.3147], ["Mg", "1a", 0, 0, 0], ["Zn", "1b", 0, 0, 0.5], ["Zn", "2d", "1/3", "2/3", 0.8184]], "relaxed_in": "r²SCAN", "starting_structure": "a guess, made by putting other elements into another crystal's structure, and relaxing or resizing it with learned potentials"}, "values": {"mean_charges_e": {"Sc": 1.43, "Mg": 1.52, "Zn": -1.46}, "charges_of_unlike_sites_e": {"Zn1": -1.29, "Zn2": -1.54}, "mean_basin_volumes_Å3": {"Sc": 12.2, "Mg": 6.4, "Zn": 25.5}}, "ground_state": {"method": "r²SCAN", "program": "our DFT code", "energy_above_hull_meV_per_atom": 8, "magnetic_order": "none"}, "run_times": {"this_property": ["Our DFT code, r²SCAN single point with Bader charges (6 atoms, 972 k-points): 20 s on 4 vCPUs (AMD EPYC)."]}}